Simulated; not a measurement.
{"property": "how strain changes a point defect's energies", "host": "4H-SiC", "formula": "SiC", "defect": "Mg on a site of Si paired with P on a site of C", "symbol": "Mg_Si–P_C", "method": "Plane-wave PAW DFT, in a supercell of 400 sites with one k-point at Γ, Gaussian smearing of 0.01 eV and no symmetry, at 0 K and without vibrations, dispersion or spin–orbit coupling. Each charge starts from its own lowest site, structure and spin, which a search of many sites, rebonded shapes and random moves had found in r²SCAN and HSE06, without strain and with an older build. HSE06 relaxed the atoms to 0.005 eV/Å without strain, and to 0.01 at each strain of the series. DD-r²SCAN and r²SCAN each moved the atoms again, without strain. Each method has its own lattice and elastic constants, and its cutoff's middle is 390 eV in HSE06, 450 eV in DD-r²SCAN and 450 eV in r²SCAN. DD-r²SCAN is a dielectric-dependent global hybrid on r²SCAN, whose 15.1% of exact exchange is the inverse of r²SCAN's optical permittivity. G₀W₀ gives only the slope of the host's gap, on r²SCAN's orbitals and lattice and among 6×6×2 k-points. Each relaxed cell was searched for lower electronic states, with an open shell's net spin held. A strained one starts from the unstrained structure and magnetic order, so another form may come lower under strain. Dipoles come from the stress less the perfect supercell's, averaged over the defect's own symmetry. Charged formation energies have Kumagai and Oba's correction, with r²SCAN's static permittivity and its slope in the strain. Their dipoles take the band edge's own slope, in place of the program's estimated offset.", "known_error": "Against measurements, and as a share of their mean size, HSE06 missed the volumes of 12 dopants in Si, Ge, GaAs and diamond by 20% on average, the pressure shifts of 16 levels in Si, Ge, GaAs and InP by 19%, and the traceless dipoles of 6 defects in Si and diamond by 26%, with every clear sign right. Most of those levels' shifts are largely the band's own. No other host was checked, and so no oxide or nitride.", "definitions": "Strain and stress are positive in tension. The conventional cell's a lies along x and its b in the plane of x and y, and tensors are listed as xx, yy, zz, yz, xz and xy. The elastic dipole is minus the formation energy's slope in the strain, with the atoms' chemical potentials fixed. The relaxation volume is that energy's slope in the pressure, where 1 Å³ is 6.24 meV/GPa. It's the crystal's change of volume at a fixed number of sites. An atom's listed neighbours are only its nearest, and may leave out bonds that are over about a tenth longer. A charged defect's values depend on where its electrons go, and have the Fermi level tied to the valence band's top unless they name the conduction band. Where a strain splits either edge, dipoles and slopes take its mean, while the series takes the highest valence state and the lowest conduction one. Under biaxial strain the crystal is a film on the named plane with a free face, and under uniaxial stress a bar along the named direction with free sides, both by linear elasticity. Slopes are for the printed orientation under each equivalent plane or direction. The series takes at each sign the one that lowers the energy most, as if the defect could turn. Each charge is oriented and turned by itself, so the difference of two charges' printed slopes needn't be a level's. The values hold only for the printed form and its copies under the host's symmetry. Any form on an unlike site or along an unlike bond (basal instead of along c, or the reverse) wasn't strained, though it can lie close in energy and have slopes of the other sign.", "notes": ["At the charge +1: Another spin lay close in the search, so the spin is uncertain.", "By the search it can also take the charge +2, at which it wasn't strained."], "host_crystal": {"space_group": "P6_3mc", "a_b_c_Å": {"HSE06": [3.073, 3.073, 10.056], "DD-r²SCAN": [3.069, 3.069, 10.048], "r²SCAN": [3.078, 3.078, 10.077]}, "volume_per_atom_Å3": {"HSE06": 10.28, "DD-r²SCAN": 10.25, "r²SCAN": 10.33}, "bulk_modulus_GPa": {"HSE06": 233, "DD-r²SCAN": 235, "r²SCAN": 227}, "elastic_constants_in_HSE06_GPa": {"C11": 528, "C12": 115, "C13": 58, "C33": 577, "C44": 171, "C66": 207}, "band_gap_eV": {"HSE06": 3.15, "DD-r²SCAN": 3.51, "r²SCAN": 2.61}, "gap_under_pressure_meV_per_GPa": {"HSE06": 2.4, "DD-r²SCAN": 3.0, "r²SCAN": 2.2, "G₀W₀": 4.4}, "dipole_to_add_per_unit_charge_for_the_conduction_band_in_HSE06_eV": [-2.6, -2.6, 6.7, 0.0, 0.0, 0.0]}, "states": [{"charge": 1, "net_spin_μB": 2, "structure_in_HSE06": {"point_group_within_0.04_Å": "m", "in_words": "One Mg has 3 C at 2.02 to 2.10 Å, 1 P at 2.35 Å and 3 Si at 2.67 to 2.70 Å, and lies 0.63 Å from a site of Si, which in the perfect crystal has 4 neighbours at a mean 1.88 Å. One P has 3 Si at 2.13 to 2.16 Å and 1 Mg at 2.35 Å, and lies 0.17 Å from a site of C, which in the perfect crystal has 4 neighbours at a mean 1.88 Å. The host's other largest moves are C by 0.33 Å and C by 0.33 Å. The largest moments, in μB, are 0.44 on C, 0.44 on C, 0.11 on Mg and 0.10 on P.", "nearest_atoms_Å": ["Mg 0.03 0.02 -1.18", "P -0.03 -0.02 1.18", "C 1.78 1.02 -1.28", "C 0.01 -2.08 -1.26", "C -1.80 1.05 -1.26", "Si -1.72 -0.99 2.05", "Si 0.01 1.98 2.01", "Si 1.72 -0.98 2.01", "Si 1.64 0.95 -3.09", "Si 0.01 -1.84 -3.13", "Si -1.59 0.93 -3.13"]}, "Bader_charges_and_volumes_in_HSE06": "Mg +1.63 e and 4.8 Å³; P -2.00 e and 22.5 Å³; the perfect host's C -2.87 e and 16.3 Å³; the perfect host's Si +2.87 e and 4.3 Å³", "elastic_dipole_eV": {"HSE06": [30.4, 29.5, 14.6, -1.0, -1.8, 0.8], "DD-r²SCAN": [31.1, 30.1, 14.4, -1.1, -1.8, 0.9], "r²SCAN": [28.3, 28.3, 18.0, 0.0, 0.0, 0.0]}, "relaxation_volume_Å3": {"HSE06": 17.0, "DD-r²SCAN": 17.1, "r²SCAN": 17.5}, "relaxation_volume_with_the_Fermi_level_at_the_conduction_band_Å3": {"HSE06": 17.4, "DD-r²SCAN": 17.6, "r²SCAN": 17.9}, "slopes_of_the_formation_energy": {"meV_per_%_of_biaxial_strain": {"(0 0 1)": {"HSE06": -569, "DD-r²SCAN": -586, "r²SCAN": -534}}, "meV_per_%_of_strain_under_uniaxial_stress": {"[1 0 0], [1 1 0]": {"HSE06": -231, "DD-r²SCAN": -240, "r²SCAN": -213}, "[0 1 0]": {"HSE06": -214, "DD-r²SCAN": -222, "r²SCAN": -213}}}}, {"charge": 0, "net_spin_μB": 1, "structure_in_HSE06": {"point_group_within_0.04_Å": "m", "in_words": "One Mg has 3 C at 2.02 to 2.13 Å, 1 P at 2.33 Å and 3 Si at 2.70 to 2.74 Å, and lies 0.57 Å from a site of Si, which in the perfect crystal has 4 neighbours at a mean 1.88 Å. One P has 3 Si at 2.13 to 2.15 Å and 1 Mg at 2.33 Å, and lies on a site of C, which in the perfect crystal has 4 neighbours at a mean 1.88 Å. The host's other largest moves are C by 0.32 Å. The largest moments, in μB, are 0.45 on C.", "nearest_atoms_Å": ["Mg 0.00 0.04 -1.17", "P 0.00 -0.04 1.17", "C -1.77 1.01 -1.32", "C 1.77 1.01 -1.32", "C 0.00 -2.08 -1.31", "Si 1.72 -0.99 2.00", "Si -1.72 -0.99 2.00", "Si 0.00 1.96 1.96", "Si -1.62 0.94 -3.13", "Si 1.62 0.94 -3.13", "Si 0.00 -1.82 -3.17"]}, "Bader_charges_and_volumes_in_HSE06": "Mg +1.63 e and 4.7 Å³; P -2.05 e and 22.4 Å³", "elastic_dipole_eV": {"HSE06": [31.1, 26.8, 18.5, -1.6, 0.0, 0.0], "DD-r²SCAN": [31.7, 27.4, 18.4, -1.7, 0.0, 0.0], "r²SCAN": [31.0, 25.7, 18.8, -0.9, 0.0, 0.0]}, "relaxation_volume_Å3": {"HSE06": 17.5, "DD-r²SCAN": 17.6, "r²SCAN": 17.7}, "slopes_of_the_formation_energy": {"meV_per_%_of_biaxial_strain": {"(0 0 1)": {"HSE06": -541, "DD-r²SCAN": -558, "r²SCAN": -533}}, "meV_per_%_of_strain_under_uniaxial_stress": {"[1 0 0]": {"HSE06": -240, "DD-r²SCAN": -248, "r²SCAN": -245}, "[1 1 0], [0 1 0]": {"HSE06": -201, "DD-r²SCAN": -210, "r²SCAN": -197}}}}, {"charge": -1, "net_spin_μB": 0, "structure_in_HSE06": {"point_group_within_0.1_Å": "3m", "in_words": "One Mg has 3 C at 2.04 Å, 1 P at 2.32 Å and 3 Si at 2.72 Å, and lies 0.53 Å from a site of Si, which in the perfect crystal has 4 neighbours at a mean 1.88 Å. One P has 3 Si at 2.13 Å and 1 Mg at 2.32 Å, and lies on a site of C, which in the perfect crystal has 4 neighbours at a mean 1.88 Å.", "nearest_atoms_Å": ["Mg 0.00 0.00 -1.16", "P 0.00 0.00 1.16", "C -1.76 1.02 -1.35", "C 0.00 -2.03 -1.35", "C 1.76 1.02 -1.35", "Si -1.71 -0.99 1.95", "Si 0.00 1.97 1.95", "Si 1.71 -0.99 1.95", "Si 0.00 -1.85 -3.16", "Si 1.60 0.92 -3.16", "Si -1.60 0.92 -3.16"]}, "Bader_charges_and_volumes_in_HSE06": "Mg +1.63 e and 4.6 Å³; P -2.09 e and 22.3 Å³", "elastic_dipole_eV": {"HSE06": [28.3, 28.3, 21.9, 0.0, 0.0, 0.0], "DD-r²SCAN": [28.9, 28.9, 21.9, 0.0, 0.0, 0.0], "r²SCAN": [28.0, 28.0, 21.2, 0.0, 0.0, 0.0]}, "relaxation_volume_Å3": {"HSE06": 18.0, "DD-r²SCAN": 18.1, "r²SCAN": 18.2}, "relaxation_volume_with_the_Fermi_level_at_the_conduction_band_Å3": {"HSE06": 17.6, "DD-r²SCAN": 17.6, "r²SCAN": 17.8}, "slopes_of_the_formation_energy": {"meV_per_%_of_biaxial_strain": {"(0 0 1)": {"HSE06": -522, "DD-r²SCAN": -538, "r²SCAN": -522}}, "meV_per_%_of_strain_under_uniaxial_stress": {"[1 0 0], [1 1 0], [0 1 0]": {"HSE06": -206, "DD-r²SCAN": -215, "r²SCAN": -209}}}}], "levels": [{"transition": "(+1/0)", "above_the_valence_band_eV": {"HSE06": 0.5, "DD-r²SCAN": 0.66, "r²SCAN": 0.26}, "growth_of_its_distance_from_the_valence_band_meV_per_GPa": {"HSE06": 3, "DD-r²SCAN": 3, "r²SCAN": 1}, "growth_of_its_distance_from_the_conduction_band_meV_per_GPa": {"HSE06": 0, "DD-r²SCAN": 0, "r²SCAN": 1}}, {"transition": "(0/-1)", "above_the_valence_band_eV": {"HSE06": 0.92, "DD-r²SCAN": 1.08, "r²SCAN": 0.64}, "growth_of_its_distance_from_the_valence_band_meV_per_GPa": {"HSE06": 3, "DD-r²SCAN": 3, "r²SCAN": 3}, "growth_of_its_distance_from_the_conduction_band_meV_per_GPa": {"HSE06": -1, "DD-r²SCAN": 0, "r²SCAN": 0}}], "agreement_of_the_methods": "Each of the defect's volumes and slopes has 3 methods. Of the 13 that aren't close to zero, they agree on every sign, and their range is a median 3% of the largest size. They agree on the order of the charges' volumes.", "series_in_HSE06": {"hydrostatic_pressure": {"volume_change_%": [-1.5, 0.0, 1.5], "pressure_GPa": [3.6, 0.0, -3.38], "band_gap_eV": [3.154, 3.146, 3.137], "charge_+1": {"change_in_formation_energy_meV": [374, 0, -368], "the_same_at_the_conduction_band_meV": [382, 0, -377], "mean_distance_from_Mg_to_its_3_nearest_C_Å": [2.062, 2.075, 2.088], "mean_distance_from_P_to_its_3_nearest_Si_Å": [2.145, 2.153, 2.16]}, "charge_0": {"change_in_formation_energy_meV": [384, 0, -378], "mean_distance_from_Mg_to_its_3_nearest_C_Å": [2.046, 2.059, 2.072], "mean_distance_from_P_to_its_3_nearest_Si_Å": [2.13, 2.138, 2.146]}, "charge_-1": {"change_in_formation_energy_meV": [395, 0, -388], "mean_distance_from_Mg_to_its_3_nearest_C_Å": [2.03, 2.042, 2.054], "mean_distance_from_P_to_its_3_nearest_Si_Å": [2.118, 2.126, 2.134]}, "(+1/0)_above_the_valence_band_eV": [0.514, 0.503, 0.494], "(0/-1)_above_the_valence_band_eV": [0.926, 0.915, 0.905]}, "biaxial_strain_on_(0 0 1)": {"strain_%": [-2.0, -1.0, 0.0, 1.0, 2.0], "stress_GPa": [-13.71, -6.58, 0.0, 6.06, 11.62], "volume_change_per_unit_strain": 1.8, "band_gap_eV": [2.986, 3.073, 3.146, 3.145, 3.042], "rise_of_the_valence_top_beyond_its_mean_slope_meV": [14, 3, 0, 62, 158], "charge_+1": {"change_in_formation_energy_meV": [1129, 568, 0, -510, -989], "the_same_at_the_conduction_band_meV": [969, 496, 0, -511, -1093], "mean_distance_from_Mg_to_its_3_nearest_C_Å": [2.032, 2.053, 2.075, 2.098, 2.122], "mean_distance_from_P_to_its_3_nearest_Si_Å": [2.119, 2.136, 2.153, 2.169, 2.185]}, "charge_0": {"change_in_formation_energy_meV": [1079, 541, 0, -541, -1081], "mean_distance_from_Mg_to_its_3_nearest_C_Å": [2.015, 2.037, 2.059, 2.082, 2.106], "mean_distance_from_P_to_its_3_nearest_Si_Å": [2.109, 2.124, 2.138, 2.153, 2.169]}, "charge_-1": {"change_in_formation_energy_meV": [1041, 521, 0, -580, -1187], "mean_distance_from_Mg_to_its_3_nearest_C_Å": [1.999, 2.02, 2.042, 2.064, 2.087], "mean_distance_from_P_to_its_3_nearest_Si_Å": [2.1, 2.113, 2.126, 2.139, 2.153]}, "(+1/0)_above_the_valence_band_eV": [0.453, 0.476, 0.503, 0.472, 0.412], "(0/-1)_above_the_valence_band_eV": [0.877, 0.896, 0.915, 0.876, 0.81]}, "uniaxial_stress_along_[1 0 0]_unless_another_is_named": {"strain_%": [-1.0, 0.0, 1.0], "stress_GPa": [-5.12, 0.0, 4.87], "volume_change_per_unit_strain": 0.71, "band_gap_eV": [3.04, 3.146, 3.068], "rise_of_the_valence_top_beyond_its_mean_slope_meV": [55, 0, 50], "charge_+1": {"direction": ["[0 1 0]", null, "[1 0 0]"], "change_in_formation_energy_meV": [261, 0, -190], "the_same_at_the_conduction_band_meV": [155, 0, -268], "mean_distance_from_Mg_to_its_3_nearest_C_Å": [2.065, 2.075, 2.083], "mean_distance_from_P_to_its_3_nearest_Si_Å": [2.148, 2.153, 2.16]}, "charge_0": {"direction": ["[1 1 0]", null, "[1 0 0]"], "change_in_formation_energy_meV": [192, 0, -243], "mean_distance_from_Mg_to_its_3_nearest_C_Å": [2.05, 2.059, 2.068], "mean_distance_from_P_to_its_3_nearest_Si_Å": [2.132, 2.138, 2.143]}, "charge_-1": {"change_in_formation_energy_meV": [149, 0, -258], "mean_distance_from_Mg_to_its_3_nearest_C_Å": [2.033, 2.042, 2.051], "mean_distance_from_P_to_its_3_nearest_Si_Å": [2.121, 2.126, 2.131]}, "(+1/0)_above_the_valence_band_eV": [0.434, 0.503, 0.45], "(0/-1)_above_the_valence_band_eV": [0.872, 0.915, 0.9]}}, "run_times": ["HSE06 relaxation and search for lower states of the perfect supercell, in the DFT code (400 atoms): 36 s on one H200.", "HSE06 relaxation and search for lower states, in the DFT code, 3 runs (400 atoms): 33 to 42 s each on one H100.", "HSE06 relaxations and searches for lower states under strain of the perfect supercell, in the DFT code, 4 runs (400 atoms): 63 to 113 s each on one H200.", "HSE06 relaxations and searches for lower states under strain, in the DFT code, 3 runs (400 atoms): 222 to 285 s each on one H100.", "HSE06 relaxations and searches for lower states under strain of the perfect supercell, in the DFT code (400 atoms): 61 s on one H100.", "DD-r²SCAN relaxation and search for lower states of the perfect supercell, in the DFT code (400 atoms): 45 s on one H100.", "DD-r²SCAN relaxation and search for lower states, in the DFT code, 3 runs (400 atoms): 47 to 52 s each on one H100.", "r²SCAN relaxation and search for lower states of the perfect supercell, in the DFT code (400 atoms): 122 s on 16 vCPUs (AMD EPYC).", "r²SCAN relaxation and search for lower states, in the DFT code, 3 runs (400 atoms): 179 to 488 s each on 16 vCPUs (AMD EPYC 9755, Intel Xeon 6975P-C)."]}